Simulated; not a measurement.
{"formula": "Ba8P5Se", "space_group": "I-4", "property": "plasma frequency and Fermi velocity", "method": {"name": "r²SCAN+rVV10", "program": "The DFT code and BoltzTraP2 26.3.1", "known_error": "In our tests on 28 metals, its plasma frequencies missed the measured ones by 13% in the median and were mostly too high, most of all in the magnets Fe and FeSn, at 1.7 and 2.6 times the measured."}, "notes": ["BoltzTraP2 interpolated the bands from 186 irreducible k-points. The sums over the Fermi surface are at 300 K, without spin–orbit coupling. The plasma frequency is Drude's, unscreened. All electrons are taken to have one mean free path λ, which isn't calculated. Correlations that make electrons heavier are left out.", "These are the figures of the magnetic order that is given, and can change much with that order."], "caution": "The crystal's structure or ground state is in some doubt; see the notes after the results.", "values": {"plasma_frequency_eV": 1.04, "rms_fermi_velocity_1e5_m_per_s": 1.27, "resistivity_times_mean_free_path_1e-16_ohm_m2": 67.8, "lowest_plasma_frequency_eV": 1.01, "highest_plasma_frequency_eV": 1.1, "resistivity_times_mean_free_path_along_best_axis_1e-16_ohm_m2": 58.3, "resistivity_times_mean_free_path_along_worst_axis_1e-16_ohm_m2": 73.9, "spin_polarisation_of_current_percent": -36}, "structure": {"cell": {"a": 9.759, "c": 9.722}, "sites": [["Ba", "8g", 0.0682, 0.3169, 0.941], ["Ba", "8g", 0.0719, 0.1765, 0.3069], ["P", "2a", 0, 0, 0], ["P", "8g", 0.1269, 0.2479, 0.6241], ["Se", "2c", 0, 0.5, 0.25]], "relaxed_in": "r²SCAN+rVV10", "starting_structure": "a guess, made by putting other elements into another crystal's structure, and relaxing or resizing it with learned potentials"}, "ground_state": {"method": "r²SCAN+rVV10", "program": "dft", "energy_above_hull_meV_per_atom": 11, "magnetic_order": "ferromagnetic", "kind_of_order_is_decided_in_this_method": false}, "notes_on_the_results": {"notes": ["The plasma frequency is 1.01 eV in the ab plane and 1.10 along c, with a root mean square of 1.04.", "The resistivity times λ is 73.9 × 10⁻¹⁶ Ω m² in the ab plane and 58.3 along c, with a harmonic mean of 67.8.", "The mean plasma frequency is 0.59 eV for the majority spin and 0.86 eV for the minority spin, which add in squares. In these sums the two spins have 0.19 and 0.66 states per eV and atom, with root-mean-square velocities of 1.53 and 1.19 × 10⁵ m/s. With one relaxation time, the current's spin polarisation is 36%, in favour of the minority spin.", "The remaining notes are on the crystal's structure and ground state.", "The magnetic order is undecided, since no order with opposed spins was tried. DFT often gives a metal weak moments that the real one lacks, so this one's may not be real.", "The ground state's Fermi level lies about 0.3 eV below a gap of about 1.4 eV, with 1 hole between them for every 14 atoms."]}, "run_times": {"this_property": ["r²SCAN+rVV10 single point with band energies, 5 runs (14 atoms, 192 k-points, spin-polarised): from 38 s (bands at 32 k-points) to 2.5 min (bands at 320 k-points) on 16 vCPUs (AMD EPYC), summing to 7.3 min.", "BoltzTraP2, band interpolation and Boltzmann transport, 3 runs (14 atoms): from 4 s (15 bands, 32 irreducible k-points) to 4 s (15 bands, 186 irreducible k-points) on 4 vCPUs (AMD EPYC), summing to 12 s.", "Together these used 2.0 vCPU-hours."]}}